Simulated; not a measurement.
{"material": "amorphous Si₄₄Y₃₄Mg₁₂La₁₀ oxide", "family": "silicate, aluminate and oxynitride glasses", "design": {"Al": 0, "Mg": 12, "Sr": 0, "La": 10, "Y": 34, "Sc": 0, "Ta": 0, "Ti": 0, "nitrogen": 0}, "nominal_atomic_percent": {"Si": 16.54, "Y": 12.78, "Mg": 4.51, "La": 3.76, "O": 62.41}, "method": "One small cell of this glass, which a learned potential quenched from the melt. r²SCAN in the DFT code relaxed the atoms without spin, in a cell whose volume the potential had set, and HSE06 was run on the result. A gap lies between a cell's highest filled and lowest empty levels at Γ, so tail and defect states count. The formation energy is from the elements' crystals and O₂ and N₂ molecules, with no correction. The quench is many orders of magnitude faster than any real melt's, and the glass has no hydrogen or pores, so a deposited film may be denser or lighter. This composition may crystallise or unmix when it is really melted.", "check_against_measurements": "None of these values has been checked against measurements.", "atoms_in_the_cell": {"La": 3, "Mg": 3, "O": 52, "Si": 14, "Y": 11}, "shows_crystalline_order": false, "formation_energy_ev_per_atom": -3.358, "r2scan_gap_ev": 4.972, "hse06_gap_ev": 6.156, "relaxation": {"converged": true, "steps": 5, "energy_change_ev": -0.08, "largest_force_left_ev_per_angstrom": 0.047}, "structure_from_the_learned_potential": {"cubic_cell_side_angstrom": 10.422, "positions_angstrom": {"La": [[7.144, 6.626, 6.191], [0.263, 3.894, 9.138], [7.503, 3.044, 5.103]], "Mg": [[0.031, 1.284, 2.893], [5.888, 9.833, 4.954], [8.356, 6.479, 2.325]], "O": [[8.476, 0.694, 0.211], [8.026, 10.299, 5.256], [7.238, 4.463, 7.225], [2.031, 5.819, 8.577], [9.03, 8.339, 8.232], [8.336, 1.608, 3.208], [5.756, 1.456, 5.266], [6.788, 9.907, 3.044], [2.166, 8.077, 3.029], [1.998, 7.84, 10.289], [4.321, 9.12, 3.82], [3.739, 5.7, 0.089], [3.462, 2.558, 4.597], [2.831, 7.76, 6.241], [9.208, 2.352, 6.477], [5.634, 4.011, 2.183], [3.259, 10.394, 9.793], [4.844, 6.179, 7.148], [1.261, 3.197, 6.98], [8.711, 4.496, 2.378], [5.539, 8.466, 6.357], [0.249, 2.885, 4.34], [8.212, 7.491, 4.223], [1.88, 0.808, 3.357], [6.393, 9.35, 10.311], [7.351, 6.338, 9.111], [10.33, 6.648, 3.184], [6.104, 1.489, 0.269], [0.752, 0.792, 6.115], [2.361, 3.332, 2.306], [0.556, 10.31, 0.744], [8.24, 3.841, 9.731], [9.04, 7.443, 0.531], [6.435, 5.199, 4.387], [7.349, 0.547, 8.291], [0.208, 8.42, 5.359], [9.892, 6.061, 8.781], [4.165, 2.608, 7.136], [1.117, 5.442, 0.655], [0.082, 1.344, 8.973], [10.165, 2.393, 1.048], [3.49, 0.372, 6.183], [9.625, 9.82, 3.059], [4.286, 8.215, 1.408], [5.644, 4.344, 9.412], [1.591, 9.273, 8.128], [2.68, 3.069, 9.448], [6.469, 6.432, 1.858], [4.115, 1.559, 2.176], [4.006, 8.13, 8.622], [4.295, 6.326, 3.27], [9.736, 6.129, 5.86]], "Si": [[2.906, 2.048, 3.15], [5.694, 5.465, 2.944], [2.234, 6.177, 10.181], [10.087, 1.022, 0.091], [7.137, 4.61, 8.834], [9.769, 7.219, 4.634], [2.711, 8.992, 9.27], [4.252, 7.694, 6.996], [8.848, 7.145, 9.36], [0.33, 2.388, 5.902], [4.254, 1.756, 5.785], [7.031, 0.373, 9.841], [8.214, 10.401, 3.628], [3.771, 7.858, 2.923]], "Y": [[4.137, 3.264, 0.694], [0.717, 7.291, 7.307], [3.807, 4.477, 8.067], [7.762, 2.904, 1.309], [0.438, 4.448, 2.59], [5.532, 7.159, 10.382], [9.131, 0.086, 7.172], [5.162, 10.209, 1.62], [0.429, 8.413, 1.686], [2.305, 1.246, 8.073], [2.119, 9.568, 4.919]]}}, "structure_relaxed_by_dft": {"cubic_cell_side_angstrom": 10.422, "positions_angstrom": {"La": [[7.121, 6.633, 6.182], [0.254, 3.879, 9.131], [7.477, 3.013, 5.15]], "Mg": [[0.026, 1.311, 2.912], [5.874, 9.828, 4.955], [8.36, 6.479, 2.318]], "O": [[8.475, 0.69, 0.236], [8.033, 10.293, 5.271], [7.228, 4.457, 7.24], [2.031, 5.8, 8.576], [9.04, 8.349, 8.227], [8.334, 1.629, 3.256], [5.734, 1.427, 5.239], [6.79, 9.925, 3.053], [2.172, 8.051, 3.011], [1.995, 7.834, 10.294], [4.305, 9.112, 3.819], [3.736, 5.703, 0.088], [3.44, 2.535, 4.603], [2.823, 7.755, 6.23], [9.217, 2.362, 6.486], [5.661, 4.017, 2.173], [3.245, 10.379, 9.786], [4.83, 6.175, 7.152], [1.259, 3.21, 6.995], [8.76, 4.509, 2.368], [5.524, 8.457, 6.346], [0.272, 2.923, 4.351], [8.188, 7.507, 4.223], [1.871, 0.807, 3.357], [6.403, 9.349, 10.298], [7.359, 6.355, 9.105], [10.305, 6.681, 3.181], [6.104, 1.487, 0.264], [0.765, 0.813, 6.111], [2.362, 3.328, 2.303], [0.57, 10.303, 0.729], [8.239, 3.846, 9.727], [9.059, 7.456, 0.508], [6.468, 5.197, 4.369], [7.362, 0.557, 8.298], [0.192, 8.426, 5.352], [9.904, 6.064, 8.766], [4.164, 2.581, 7.129], [1.114, 5.457, 0.671], [0.061, 1.347, 8.977], [10.166, 2.376, 1.059], [3.486, 0.346, 6.178], [9.621, 9.844, 3.057], [4.296, 8.203, 1.404], [5.642, 4.364, 9.431], [1.564, 9.266, 8.125], [2.691, 3.06, 9.456], [6.48, 6.432, 1.846], [4.118, 1.562, 2.192], [3.984, 8.119, 8.615], [4.315, 6.323, 3.268], [9.721, 6.138, 5.838]], "Si": [[2.897, 2.044, 3.148], [5.714, 5.465, 2.938], [2.228, 6.173, 10.175], [10.088, 1.011, 0.096], [7.132, 4.619, 8.844], [9.738, 7.237, 4.631], [2.693, 8.984, 9.255], [4.243, 7.686, 6.991], [8.863, 7.153, 9.342], [0.34, 2.404, 5.907], [4.243, 1.727, 5.773], [7.034, 0.375, 9.841], [8.211, 10.413, 3.642], [3.778, 7.848, 2.917]], "Y": [[4.145, 3.252, 0.713], [0.712, 7.267, 7.277], [3.817, 4.456, 8.067], [7.8, 2.894, 1.323], [0.472, 4.509, 2.642], [5.531, 7.159, 10.377], [9.147, 0.086, 7.191], [5.165, 10.209, 1.619], [0.428, 8.415, 1.666], [2.321, 1.233, 8.073], [2.107, 9.562, 4.909]]}}, "run_times": ["a learned potential's quench at 7 K/ps in LAMMPS, 4 melts to a run, 4 runs (399 atoms): 2,665 to 2,715 s each on 4 vCPUs (Intel Xeon).", "a learned potential's quench of 6 small cells in LAMMPS (82 atoms): 289 s on 4 vCPUs (AMD EPYC).", "r²SCAN relaxation, 6 runs (77 to 83 atoms): 35 to 70 s each on 16 vCPUs (Intel Xeon).", "r²SCAN single point, 6 runs (77 to 83 atoms): 8 to 15 s each on 16 vCPUs (AMD EPYC, Intel Xeon).", "HSE06 single point, 6 runs (77 to 83 atoms): 12 to 53 s each on 16 vCPUs (AMD EPYC, Intel Xeon)."]}